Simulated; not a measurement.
{"formula": "Ca2Pd6Sb3", "space_group": "P-62m", "property": "Bader charges", "method": {"name": "r²SCAN, with Bader's analysis of the density", "program": "our DFT code", "known_error": "In our tests on over 100 crystals, our DFT code's and VASP's mean charges of an element differed by 0.01 e in the median, and by about 0.3 e at most, in perchlorates, where our DFT code's match a calculation with all the electrons."}, "notes": ["A Bader charge is not an oxidation state: in a salt it's usually smaller, and in an alloy it also counts how the atoms share the space.", "Our own script averages the atoms' charges, and gives any maximum of the density on a bond between two like atoms of a non-metal or metalloid to those atoms.", "Electrons between the atoms, as in an electride, count as an atom's unless the density has a maximum there.", "The values leave out spin–orbit coupling."], "structure": {"cell": {"a": 7.675, "c": 4.519}, "sites": [["Ca", "2c", "1/3", "2/3", 0], ["Pd", "3f", 0.2064, 0, 0], ["Pd", "3g", 0.7153, 0, 0.5], ["Sb", "3g", 0.3777, 0, 0.5]], "relaxed_in": "r²SCAN", "starting_structure": "a guess, made by putting other elements into a known structure and scaling its cell"}, "values": {"mean_charges_e": {"Ca": 1.45, "Pd": -0.46, "Sb": -0.04}, "mean_basin_volumes_Å3": {"Ca": 14.2, "Pd": 21.2, "Sb": 24.9}}, "ground_state": {"method": "r²SCAN", "program": "our DFT code", "energy_above_hull_meV_per_atom": 67, "magnetic_order": "none"}, "run_times": {"this_property": ["Our DFT code, r²SCAN single point with Bader charges (11 atoms, 539 k-points): 65 s on 4 vCPUs (Intel Xeon)."]}}